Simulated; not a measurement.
{"series": "Single impacts of F on amorphous SiO₂ with 1.4 free OH per nm², along the normal, aimed at point 1 of an evenly scattered sequence", "what_changes": "the impact's energy", "about": "These values are gathered from the members' own records, and the series may have further members that aren't given here. A pair of members is compared in the methods that have both. The methods disagree on it if two put it in opposite orders, each by more than any stated margin, and it's otherwise too close to tell if one is within that margin. Signs are counted likewise. A percentage is null where the mean size is within the margin. Agreement between methods doesn't show that they're right.", "quantities": [{"quantity": "the share of its energy that the projectile takes away, in %", "methods_and_checks": ["Each value is from one trajectory of a neutral atom into a slab at rest, by Born–Oppenheimer dynamics in VASP in the functional that is named. It hasn't been checked against measurements. The periodic cells are small, which can change what leaves and the damage. Such cells were tested against much larger ones with Ar, on a learned potential. Where either cell lost an atom off its top, both lost as many in about 70%. The counts of broken bonds differed by 28% of their mean. Bonds are judged by distance."], "members": [{"member": "5 eV", "note": "In r²SCAN: The F stays, and once relaxed lies 0.3 Å above the host's top, bonded to 1 Si (1.59 Å). Nothing leaves within 236 fs. Once relaxed, atoms of the slab that have moved by over 1 Å: 1 H (it began 0.5 Å beneath the host's top). The furthest move is 2.05 Å. Bonds between its remaining atoms that are broken: none. New ones: none. Its own record lists a doubt.", "r²SCAN": 0.0}, {"member": "25 eV", "note": "In r²SCAN: The F hasn't left by the end, when it's 0.1 Å beneath the host's top, with 0.1 eV of kinetic energy. Knocked out through the back: O. The impact reaches the slab's back, so the slab wasn't relaxed. Its own record lists a doubt.", "r²SCAN": 0.0}]}, {"quantity": "the projectile's greatest depth beneath the host's highest atom, in Å", "methods_and_checks": ["Each value is from one trajectory of a neutral atom into a slab at rest, by Born–Oppenheimer dynamics in VASP in the functional that is named. It hasn't been checked against measurements."], "members": [{"member": "5 eV", "note": "Its own record lists a doubt.", "r²SCAN": 0.15}, {"member": "25 eV", "note": "Its own record lists a doubt.", "r²SCAN": 1.17}]}, {"quantity": "the greatest kinetic energy of any of the slab's atoms, in eV", "methods_and_checks": ["Each value is from one trajectory of a neutral atom into a slab at rest, by Born–Oppenheimer dynamics in VASP in the functional that is named. It hasn't been checked against measurements."], "members": [{"member": "5 eV", "note": "Its own record lists a doubt.", "r²SCAN": 3.84}, {"member": "25 eV", "note": "Its own record lists a doubt.", "r²SCAN": 18.14}]}, {"quantity": "the potential energy at the step with the greatest force on the projectile, in eV", "methods_and_checks": ["Single points in VASP on structures from one r²SCAN trajectory for each member, counted from the slab at rest and the projectile far away. All the methods share those structures, and what an impact leaves is partly chance, so their agreement doesn't make a jump between members a trend. No such energy has been checked against a measurement."], "members": [{"member": "5 eV", "note": "Its own record lists a doubt.", "r²SCAN": 2.11, "r²SCAN+rVV10": 2.06, "PBEsol": 1.6, "RPBE": 2.33}, {"member": "25 eV", "note": "Its own record lists a doubt.", "r²SCAN": 11.42, "r²SCAN+rVV10": 11.33, "PBEsol": 10.3, "RPBE": 11.49}], "agreement": {"margin": 0.2, "all methods": {"on_each_member's_sign": {"agree": 2, "disagree": 0}, "on_each_pair's_order": {"agree": 1, "disagree": 0}}, "r²SCAN+rVV10 against r²SCAN": {"on_each_member's_sign": {"agree": 2, "disagree": 0}, "on_each_pair's_order": {"agree": 1, "disagree": 0}, "mean_difference": -0.07, "mean_absolute_difference_as_percent_of_the_mean_size": 1.0, "mean_absolute_difference_in_changes_between_members_as_percent_of_their_mean_size": 0.4}, "PBEsol against r²SCAN": {"on_each_member's_sign": {"agree": 2, "disagree": 0}, "on_each_pair's_order": {"agree": 1, "disagree": 0}, "mean_difference": -0.815, "mean_absolute_difference_as_percent_of_the_mean_size": 12.0, "mean_absolute_difference_in_changes_between_members_as_percent_of_their_mean_size": 6.6}, "RPBE against r²SCAN": {"on_each_member's_sign": {"agree": 2, "disagree": 0}, "on_each_pair's_order": {"agree": 1, "disagree": 0}, "mean_difference": 0.145, "mean_absolute_difference_as_percent_of_the_mean_size": 2.1, "mean_absolute_difference_in_changes_between_members_as_percent_of_their_mean_size": 1.6}}}]}